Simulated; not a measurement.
{"series": "Core-level shifts of the host's atoms around a guest on a site of S next to Nb on a site of Mo in bulk 2H-MoS₂", "what_changes": "the guest and the charge, and with them at times the shape or the kind of site", "about": "These values are gathered from the members' own records, and the series may have further members that aren't given here. A pair of members is compared in the methods that have both. The methods disagree on it if two put it in opposite orders, each by more than any stated margin, and it's otherwise too close to tell if one is within that margin. Signs are counted likewise. A percentage is null where the mean size is within the margin. Agreement between methods doesn't show that they're right.", "quantities": [{"quantity": "the Mo 3d shift of the defect's own Mo, or else of the one whose bonds it changes most, or if our count of bonds finds none, of the one within 5.5 Å that has the largest initial-state shift, against its own site in the perfect crystal (or, if it's on none, the mean of the sites), in eV", "methods_and_checks": ["Each is a ΔSCF shift in VASP, with a whole core hole, on r²SCAN's structure in a cell of 120 sites, and is positive for a higher binding energy. A small v is a vacancy. This method missed its lab check: r²SCAN's shifts of hosts' atoms were a mean 56% off those measured for the same bonds at surfaces, at interfaces and in films, mostly too large at charged defects and too small at neutral ones, and its shifts of guests were 89% off. That of Si–H in silicon had the wrong sign, and no metal's line was checked. In our test on one pair of gas molecules, the frozen core of this PAW file for Mo made the Mo 3d shift 7% larger than all-electron ΔSCF's in PySCF."], "members": [{"member": "Cl_S–Nb_Mo(0)", "note": "The Mo is on or near a site of its own, 2.5 Å from the nearest part of the defect, and has 5 S at 2.39 to 2.40 Å and 1 Cl at 2.47 Å.", "r²SCAN": 0.1, "HSE06": 0.1, "PBEsol": 0.11}, {"member": "N_S–Nb_Mo(0)", "note": "The Mo is on or near a site of its own, 2.0 Å from the nearest part of the defect, and has 1 N at 2.00 Å and 5 S at 2.40 to 2.43 Å.", "r²SCAN": -0.11, "HSE06": -0.05, "PBEsol": -0.11}], "agreement": {"margin": 0.1, "all methods": {"on_each_member's_sign": {"agree": 0, "disagree": 0, "too_close_to_tell": 2}, "on_each_pair's_order": {"agree": 1, "disagree": 0}}, "HSE06 against r²SCAN": {"on_each_member's_sign": {"agree": 0, "disagree": 0, "too_close_to_tell": 2}, "on_each_pair's_order": {"agree": 1, "disagree": 0}, "mean_difference": 0.03, "mean_absolute_difference_as_percent_of_the_mean_size": 28.6, "mean_absolute_difference_in_changes_between_members_as_percent_of_their_mean_size": 28.6}, "PBEsol against r²SCAN": {"on_each_member's_sign": {"agree": 1, "disagree": 0, "too_close_to_tell": 1}, "on_each_pair's_order": {"agree": 1, "disagree": 0}, "mean_difference": 0.005, "mean_absolute_difference_as_percent_of_the_mean_size": 4.8, "mean_absolute_difference_in_changes_between_members_as_percent_of_their_mean_size": 4.8}}}]}